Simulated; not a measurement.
{"formula": "Nb2Se9", "space_group": "C2/c", "property": "band gap", "method": {"name": "HSE06, without phonons or spin–orbit coupling, but for the values that name the coupling", "program": "dft", "known_error": "In our tests on 150 semiconductors to which it gave 1 to 4 eV, HSE06 missed the measured gap by 0.3 eV on average, and was up to about 1 eV too narrow in ionic ones."}, "notes": ["HSE06's band edges were sought on its k-mesh, at points where the ground state's bands lie at or near their edges, and where its own levels pointed to a narrower gap. So a place that symmetry doesn't fix is usually taken from those bands, and is only rough.", "Coordinates of k are in the reciprocal axes of the conventional cell."], "structure": {"cell": {"a": 10.929, "b": 12.786, "c": 8.191, "beta": 94.77}, "sites": [["Nb", "8f", 0.1312, 0.2316, 0.4139], ["Se", "4e", 0, 0.0813, 0.25], ["Se", "8f", 0.0591, 0.1474, 0.9588], ["Se", "8f", 0.1042, 0.3062, 0.1011], ["Se", "8f", 0.1621, 0.3488, 0.6791], ["Se", "8f", 0.2343, 0.4187, 0.4439]], "relaxed_in": "r²SCAN+rVV10", "starting_structure": "a guess, made by putting other elements into another crystal's structure, and relaxing or resizing it with learned potentials"}, "values": {"band_gap_eV": 1.39, "gap_type": "indirect", "valence_top_at": "zone-boundary point k = (0, 1, 0)", "conduction_bottom_at": "near k = (0.16, 1, −0.39)", "least_direct_gap_eV": 1.45, "least_direct_gap_at": "near k = (0.14, 0.94, −0.37)", "band_gap_with_spin_orbit_eV": 1.39}, "ground_state": {"method": "r²SCAN+rVV10", "program": "dft", "energy_above_hull_meV_per_atom": 0, "band_gap_eV": 0.82, "magnetic_order": "none"}, "notes_on_the_results": {"notes": ["Spin–orbit coupling doesn't change the gap in r²SCAN on this structure, and so is taken not to change HSE06's."]}, "run_times": {"this_property": ["HSE06 single point with band energies (22 atoms, 30 k-points, bands at 7 k-points): 87 s on 32 vCPUs (AMD EPYC).", "r²SCAN single point (22 atoms, 24 k-points): 18 s on 4 vCPUs (AMD EPYC).", "r²SCAN single point (22 atoms, 75 k-points): 15 s on 16 vCPUs (AMD EPYC).", "r²SCAN single point with band energies, 3 runs (22 atoms, 48 k-points): from 15 s (bands at 20 k-points) to 42 s (bands at 102 k-points) on 16 vCPUs (AMD EPYC), summing to 80 s.", "r²SCAN+SOC single point with band energies (22 atoms, 30 k-points, with a search for the band edges over many further k-points): 50 s on 16 vCPUs (AMD EPYC).", "Together these used 86 vCPU-minutes.", "Of these, the runs added for a study of the band edges with spin–orbit coupling (methods run: r²SCAN, r²SCAN+SOC) used 40 vCPU-minutes.", "A calculation may also rest on runs that weren't added for it."]}}